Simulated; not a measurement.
{"property": "ideal tensile strength", "host": "Ge", "host_structure": "diamond-cubic", "load": "tension along [1 1 1]", "guest": "P on 1 of 16 Ge sites", "cell": "Ge15P", "series": ["The ideal strength of diamond-cubic Ge in tension along [1 1 1], with a guest on 1 of 16 Ge sites", "The ideal strength of diamond-cubic Ge in tension along [1 1 1], by its share of P on Ge sites"], "definition": "The crystal is stretched along [1 1 1], which is z, with its atoms and the other five stresses relaxed. The x axis is along [1 -1 0]. The guests form an ordered, neutral superlattice, whether or not so much would dissolve. Its planes of guests can set the peak, so a random solution's strength may be quite different. The ideal strength is the first peak of the true stress against the engineering strain, along a path that keeps the cell's periodicity and the symmetry that the load leaves. It is an upper bound for a crystal with no defects, and real ones usually fail far below it.", "method": "r²SCAN, PBEsol and RPBE each relaxed the crystal and followed its own path, in VASP 6.6.1 (a patched build), in a cell of 16 atoms with 216 k-points and Gaussian smearing of 0.1 eV. All values are from plane waves to 600 eV and the PAW datasets Ge_d_GW and P_h. Stresses were corrected for the basis's Pulay stress. An optimiser of ours relaxed whatever the load's symmetry leaves free, until what was left should change the stress by about 1% or 0.02 GPa, though a point, even the peak, can be some 6% high where the crystal is about to give way. The highest point was then nudged, within that symmetry, and relaxed again more tightly. A fall of under 2% or 0.1 GPa isn't counted as a peak. The peak is the highest calculated point, so its strain can be off by half a step, and its stress can be about 2% low. HSE06 is a single point at r²SCAN's peak, on 8 k-points. Its stress is the slope of its energy along that path, with r²SCAN's change to the finer mesh added, so it only estimates its own peak. The runs had no spin, and at the highest stress a start from parallel moments found no lower state. With no load, the cell was also relaxed from a shake, which found nothing over 0.015 eV lower. It was then relaxed with each unlike bond of the guest pulled open by 1 Å, which found nothing over 0.01 eV lower. The pure host's path, on its own usual k-mesh, was tested near its highest stress, and further back if it was unstable there. The test took the phonons by finite displacements (Phonopy), at the 16 wavevectors of a supercell of 32 atoms with 54 k-points, and long waves in every direction from the elastic constants under that stress. It misses instabilities at other wavevectors, and any that has healed by that strain. Wavevectors are in the conventional cell's reciprocal vectors. Gaps are those on the k-mesh. There is no spin–orbit coupling, zero-point motion or temperature.", "known_errors": "Values of this sort haven't been checked against measurements. In a sample of cases, a finer k-mesh with less smearing moved most peaks by under 1%, but several metals' by up to 7%. Where a curve pauses, the mesh can also decide whether that pause counts as the first peak, and so change the value severalfold. Single points in a second code, our DFT code, on the same structures gave most peak stresses within 2%, and all over 1 GPa within 6%. Where PBEsol's peak was estimated in the same way as HSE06's, as a test, it missed that functional's own by 1% at the median, but by over 10% in a few cases. With free carriers the first slope is less certain than the peak. On the finer mesh with less smearing it rose by 6% with B in Si, though it didn't move with Si in AlN.", "doubts": ["Some of these results are doubtful; see the notes after them."], "peak_stress_GPa": {"r2SCAN": 12.4, "PBEsol": 11.9, "RPBE": 9.29, "HSE06": 12.8}, "agreement": "The methods span 3.51 GPa, or 30% of their mean size.", "strain_at_the_peak_percent": {"r2SCAN": 17.5, "PBEsol": 17.5, "RPBE": 16.3}, "how_the_path_ends": {"r2SCAN, PBEsol and RPBE": "The stress passes through a smooth peak."}, "earlier_instability": "Whether a distortion that the path forbids sets in earlier wasn't tested. In r²SCAN, in the pure host, no tested phonon or long wave is clearly unstable at a strain of 15.0%, where the stress is 98% of its highest.", "pure_host_peak_stress_on_the_same_k_points_GPa": {"r2SCAN": 14.6, "PBEsol": 13.6, "RPBE": 10.9}, "change_from_the_pure_host_percent": {"r2SCAN": -15.0, "PBEsol": -12.4, "RPBE": -14.8}, "agreement_on_the_change": "The methods agree on the sign. They span 2.6 percentage points, or 18% of their mean size.", "unstrained_crystal": {"space_group": "R3m (160)", "conventional_cell_to_which_the_indices_refer_as_a_mean_over_the_supercell": {"r2SCAN": {"a_ang": 5.682}, "PBEsol": {"a_ang": 5.673}, "RPBE": {"a_ang": 5.819}}, "volume_that_the_guest_adds_good_to_about_1_r2SCAN_ang3": 0.3, "structure_r2SCAN": {"cell_ang": [[-4.019, -2.32, 6.561], [4.019, -2.32, 6.561], [0.0, 4.64, 6.561]], "atoms_ang": ["Ge 0.000 0.000 2.453", "Ge 0.000 2.329 3.274", "Ge 0.000 2.327 5.743", "Ge 2.017 -1.165 3.274", "Ge 2.015 -1.163 5.743", "Ge 2.017 1.165 6.567", "Ge 2.007 1.159 9.022", "Ge -2.017 -1.165 3.274", "Ge -2.015 -1.163 5.743", "Ge -2.017 1.165 6.567", "Ge -2.007 1.159 9.022", "Ge 0.000 -2.329 6.567", "Ge 0.000 -2.318 9.022", "Ge 0.000 0.000 9.841", "Ge 0.000 0.000 12.299", "P 0.000 0.000 0.000"]}}, "path_r2SCAN": {"columns": ["strain_percent", "stress_GPa", "energy_meV_per_atom", "volume_change_percent", "strain_along_x_percent", "strain_along_y_percent", "the_Ge–P_bond_that_stretches_most_ang", "gap_eV"], "rows": ["0.0 | 0.04 | 0.0 | 0.0 | 0.0 | 0.0 | 2.453 | 0.0", "1.0 | 0.94 | 0.7 | 0.4 | -0.3 | -0.3 | 2.468 | 0.0", "2.5 | 2.6 | 4.5 | 1.2 | -0.6 | -0.6 | 2.501 | 0.0", "5.0 | 5.11 | 18.2 | 2.8 | -1.0 | -1.0 | 2.566 | 0.0", "7.5 | 7.43 | 40.4 | 4.7 | -1.3 | -1.3 | 2.654 | 0.0", "10.0 | 9.43 | 69.9 | 6.6 | -1.6 | -1.6 | 2.754 | 0.0", "12.5 | 11.0 | 105.6 | 8.5 | -1.8 | -1.8 | 2.87 | 0.0", "15.0 | 12.0 | 145.6 | 10.7 | -1.9 | -1.9 | 3.009 | 0.0", "17.5 | 12.4 | 187.7 | 12.6 | -2.1 | -2.1 | 3.191 | 0.0", "20.0 | 12.1 | 229.8 | 14.8 | -2.2 | -2.2 | 3.432 | 0.0"]}, "path_PBEsol_strain_percent_and_stress_GPa": "0.0 0.0; 1.0 0.93; 2.5 2.47; 5.0 4.97; 7.5 7.27; 10.0 9.22; 12.5 10.7; 15.0 11.5; 17.5 11.9; 20.0 11.7; 22.5 10.6", "path_RPBE_strain_percent_and_stress_GPa": "0.0 0.02; 1.0 0.66; 2.5 2.02; 5.0 4.14; 7.5 6.0; 10.0 7.54; 12.5 8.69; 15.0 9.24; 16.3 9.29; 17.5 9.25; 18.8 8.99; 20.0 8.5", "at_the_highest_stress_r2SCAN": {"space_group": "R3m (160)", "stresses_xx_yy_zz_yz_xz_xy_GPa_tension_positive": [-0.02, -0.02, 12.4, 0.0, 0.0, 0.0], "bonds_in_the_cell_with_their_lengths_unstrained_and_here_ang": ["1 Ge–P: 2.45 to 3.19", "3 Ge–Ge: 2.45 to 2.84", "1 Ge–Ge: 2.46 to 2.82", "3 Ge–Ge: 2.47 to 2.80", "6 Ge–Ge: 2.47 to 2.52", "3 Ge–Ge: 2.45 to 2.47", "9 Ge–Ge: 2.46 to 2.48", "3 Ge–Ge: 2.47 to 2.44", "3 Ge–P: 2.45 to 2.42"], "structure": {"cell_ang": [[-3.934, -2.272, 7.709], [3.934, -2.272, 7.709], [0.0, 4.543, 7.709]], "atoms_ang": ["Ge 0.000 0.000 3.089", "Ge 0.000 2.307 3.892", "Ge 0.000 2.306 6.693", "Ge 1.998 -1.153 3.892", "Ge 1.997 -1.153 6.693", "Ge 1.988 1.148 7.730", "Ge 1.961 1.132 10.572", "Ge -1.998 -1.153 3.892", "Ge -1.997 -1.153 6.693", "Ge -1.988 1.148 7.730", "Ge -1.961 1.132 10.572", "Ge 0.000 -2.296 7.730", "Ge 0.000 -2.265 10.572", "Ge 0.000 0.000 11.580", "Ge 0.000 0.000 14.405", "P 0.000 0.000 -0.102"]}}, "gaps_there_on_HSE06's_mesh_eV": {"HSE06": 0.0, "r2SCAN": 0.0}, "notes_on_the_results": {"doubts": ["HSE06's estimate is rough, since on its coarser k-mesh the same estimate of r²SCAN's own stress is 8% off."]}, "run_times": ["r²SCAN relaxation of the crystal, in VASP, 2 runs (2 atoms): 35 to 154 s each on 16 vCPUs (AMD EPYC).", "r²SCAN relaxations of the crystal with its guest, in VASP (16 atoms): 4,791 s on 32 vCPUs (AMD EPYC).", "r²SCAN relaxation of the crystal, in VASP (16 atoms): 9,297 s on 32 vCPUs (AMD EPYC).", "r²SCAN relaxations along the path, in VASP, 7 runs (16 atoms): 1,277 to 3,363 s each on 32 vCPUs (AMD EPYC, Intel Xeon).", "r²SCAN relaxations along the path, in VASP, 3 runs (2 atoms): 599 to 1,359 s each on 16 vCPUs (AMD EPYC).", "r²SCAN phonons and stiffness of the unstrained crystal, in VASP (32 atoms): 3,230 s on 32 vCPUs (AMD EPYC).", "r²SCAN phonons and stiffness of the strained crystal, in VASP (32 atoms): 3,542 s on 32 vCPUs (AMD EPYC).", "r²SCAN single point at the peak, and a trial of moments, in VASP (16 atoms): 983 s on 32 vCPUs (AMD EPYC).", "HSE06 single point at the peak, in VASP (16 atoms): 1,621 s on 32 vCPUs (AMD EPYC).", "r²SCAN single point at the peak, in VASP (16 atoms): 115 s on 32 vCPUs (AMD EPYC).", "PBEsol relaxation of the crystal, in VASP (16 atoms): 297 s on 32 vCPUs (Intel Xeon).", "PBEsol relaxations along the path, in VASP, 4 runs (16 atoms): 1,325 to 1,917 s each on 32 vCPUs (AMD EPYC, Intel Xeon).", "PBEsol relaxation of the crystal, in VASP (2 atoms): 47 s on 16 vCPUs (AMD EPYC).", "PBEsol relaxations along the path, in VASP (2 atoms): 246 s on 16 vCPUs (AMD EPYC).", "RPBE relaxation of the crystal, in VASP (16 atoms): 758 s on 32 vCPUs (Intel Xeon).", "RPBE relaxations along the path, in VASP, 5 runs (16 atoms): 1,312 to 2,245 s each on 32 vCPUs (AMD EPYC).", "RPBE relaxation of the crystal, in VASP (2 atoms): 286 s on 16 vCPUs (AMD EPYC).", "RPBE relaxations along the path, in VASP (2 atoms): 267 s on 16 vCPUs (Intel Xeon)."]}